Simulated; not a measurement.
{"formula": "Rb2LiYSb2", "space_group": "Ibam", "property": "Bader charges", "method": {"name": "r²SCAN+rVV10, with Bader's analysis of the density", "program": "our DFT code", "known_error": "In our tests on over 100 crystals, our DFT code's and VASP's mean charges of an element differed by 0.01 e in the median, and by about 0.3 e at most, in perchlorates, where our DFT code's match a calculation with all the electrons."}, "notes": ["A Bader charge is not an oxidation state: in a salt it's usually smaller, and in an alloy it also counts how the atoms share the space.", "Our own script averages the atoms' charges, and gives any maximum of the density on a bond between two like atoms of a non-metal or metalloid to those atoms.", "The values leave out spin–orbit coupling.", "The remaining notes are on the crystal's structure and ground state.", "The gap in r²SCAN+rVV10 is typically 20 to 30% too narrow, by our tests."], "values": {"mean_charges_e": {"Rb": 0.73, "Li": 0.88, "Y": 1.63, "Sb": -1.99}, "mean_basin_volumes_Å3": {"Rb": 33.0, "Li": 4.5, "Y": 19.2, "Sb": 64.6}}, "structure": {"cell": {"a": 7.247, "b": 16.456, "c": 7.374}, "sites": [["Rb", "8j", 0.2187, 0.1779, 0], ["Li", "4a", 0, 0, 0.25], ["Y", "4b", 0.5, 0, 0.25], ["Sb", "8j", 0.2474, 0.4053, 0]], "relaxed_in": "r²SCAN+rVV10", "starting_structure": "a guess, made by putting other elements into another crystal's structure, and relaxing or resizing it with learned potentials"}, "ground_state": {"method": "r²SCAN+rVV10", "program": "our DFT code", "energy_above_hull_meV_per_atom": 20, "magnetic_order": "none"}, "notes_on_the_results": {"notes": ["The remaining notes are on the crystal's structure and ground state.", "The crystal lies 20 meV per atom above another structure of this formula, one from our own calculations in space group P-4m2."]}, "run_times": {"this_property": ["Our DFT code, r²SCAN+rVV10 single point with Bader charges (12 atoms, 96 k-points): 39 s on 4 vCPUs (Intel Xeon)."]}}